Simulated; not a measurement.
{"material": "P-3m1 CaZn₂P₂(0001) on Pnma SrCaSn(100)", "family": "junctions of semiconductors and insulators", "design": {"substrate": "SrCaSn", "film": "CaZn2P2", "fit": 1}, "method": "One abrupt interface between two stoichiometric slabs in vacuum, at 0 K, with the film strained to the substrate. Indices are on the axes of each space group's standard setting. Each crystal was relaxed beforehand in r²SCAN+rVV10 in VASP. The learned potential PET-MAD ranked its faces and endings, and with D3 chose the arrangement, and but for magnetic metals and some other magnets set the film's thinning and inner displacements and each slab's far face, which DFT holds as they are. r²SCAN+rVV10 in our DFT code (PAW, 480 eV, dipole correction) relaxed up to 6 Å on each side of the interface, and the same atoms of each slab alone, for up to three pairs of endings. The values are those of the pair with the highest work of separation less the cost of its two cuts, which is the potential's less what the bare slabs gain in DFT. Band edges are those of the unstrained bulk crystals in HSE06, plus any spin–orbit shift from r²SCAN in VASP, lined up by the atoms' potentials in each slab's middle, and followed to the interface along any field there.", "check_against_measurements": {"summary": "The valence offsets were compared with published measurements on 103 pairs, whatever face was measured, and the conduction offsets on 40, many of them derived from measured gaps. They were 0.91 and 0.93 eV off (root mean square). Half of the valence offsets were within 0.38 eV, but 19 missed by over 1 eV, and the worst by 3.9 eV. Sorted afterwards, those with a face that is said to be made neutral by a partly filled plane, or with a warning of a field, did no better than predicting no change, and those with a gap of over 6 eV were about 1.2 eV off. The work and the dipole are unchecked. About a fifth of the library was added after this comparison: most of its magnets, ordered alloys and semimetals, every crystal of over 24 atoms, and those with Pr, Nd or a noble gas.", "properties": {"valence offset": {"bar": "missed, with a mean error in a change of 0.92 eV, against a bar of 0.35 and 1.76 for predicting no change", "least_change_taken_as_resolved": "0.95 eV"}, "conduction offset": {"bar": "missed, with a mean error in a change of 0.70 eV, against a bar of 0.35 and 1.42 for predicting no change", "least_change_taken_as_resolved": "0.95 eV"}}}, "warnings": ["Nothing tests how far the two crystals would react in time, or whether this interface could be grown. Other faces, endings or oxygen contents can give very different values."], "caution": "Some of these results are doubtful; see the notes after them.", "substrate": {"formula": "SrCaSn", "space_group": "Pnma", "lattice_lengths_A": [8.417, 5.141, 9.607], "face": "(100)", "cells_in_the_ending": 1, "outer_planes_before_relaxing": "Sr, Ca at 1.1 Å, Sn₂ at 1.9 Å, Ca at 2.8 Å", "on_the_relaxed_bare_face": "each element's outermost atom lies at a depth of 0.0 Å for Sr, 0.6 Å for Ca and 1.3 Å for Sn", "hse06_gap_eV": 0.62, "r2scan_rvv10_gap_without_spin_orbit_coupling_eV": 0.57, "spin_orbit_coupling_included": true, "bare_ionisation_energy_eV": 2.39, "bare_electron_affinity_eV": 1.77}, "film": {"formula": "CaZn2P2", "space_group": "P-3m1", "lattice_lengths_A": [4.004, 4.004, 6.79], "face": "(0001)", "cells_in_the_ending": 1, "outer_planes_before_relaxing": "Zn, P at 0.7 Å, Ca at 2.5 Å", "on_the_relaxed_bare_face": "each element's outermost atom lies at a depth of 0.0 Å for Zn, 0.3 Å for P and 2.2 Å for Ca", "note": "The lattice lengths are the unstrained crystal's, and the bare levels the strained film's.", "hse06_gap_eV": 1.5, "r2scan_rvv10_gap_without_spin_orbit_coupling_eV": 1.08, "spin_orbit_coupling_included": true, "bare_ionisation_energy_eV": 4.86, "bare_electron_affinity_eV": 3.37}, "fit": "7 cells of CaZn₂P₂(0001) on 2 of SrCaSn(100), with [1-540] along [010], in 98.8 Å² and 212 atoms; the film is strained by +4.7% and −2.9% in the plane and −0.2% along its normal", "values": {"valence_offset_eV": -0.24, "conduction_offset_eV": 0.63, "work_of_separation_J_per_m2": 1.15, "shortest_distance_across_A": 2.62, "interface_dipole_eV": 2.23, "alignment": "straddling (type I), with the lower conduction edge in SrCaSn and the higher valence edge in SrCaSn"}, "standard_errors": {}, "definitions": {"valence_offset_eV": "The film's valence edge less the substrate's.", "conduction_offset_eV": "The film's conduction edge less the substrate's.", "work_of_separation_J_per_m2": "The energy to part the interface into two relaxed slabs, with the film still strained.", "shortest_distance_across_A": "The shortest distance between an atom of the substrate and one of the film.", "interface_dipole_eV": "How far joining raises the film's levels against the substrate's, from where a common vacuum level puts them."}, "search": ["the learned potential PET-MAD, with D3's dispersion, relaxed 32 placings, and has a work of separation of 1.28 J/m² for this one", "SrCaSn ends, before relaxing and in one cell of its face, in Sr, Ca at 1.1 Å, Sn₂ at 1.9 Å, Ca at 2.8 Å", "CaZn₂P₂ ends, before relaxing and in one cell of its face, in Zn, P at 0.7 Å, Ca at 2.5 Å"], "other_endings": [], "bonding": "shortest distance across 2.62 Å (Zn–Sn, the film's atom first); contacts within 1.17 times their covalent radii and 0.7 Å of both atoms' shortest: Zn–Sn 6.1 per nm² at 2.62–2.86 Å, P–Ca 5.1 per nm² at 2.84–3.06 Å, P–Sr 6.1 per nm² at 2.90–3.21 Å, Zn–Ca 7.1 per nm² at 2.91–3.44 Å, Zn–Sr 6.1 per nm² at 3.04–3.46 Å", "structure": {"cell_A": [[-10.282, 0.0, 0.0], [-5.141, -9.607, 0.0], [0.0, 0.0, 64.0]], "symbols": "Sr Ca Sn Sn Ca Sr Sr Ca Sn Sn Ca Sr Sr Ca Sn Sn Ca Sr Sr Ca Sn Sn Ca Sr Sr Ca Sn Sn Ca Sr Sr Ca Sn Sn Ca Sr Sr Ca Sn Sn Ca Sr Sr Ca Sn Sn Ca Sr Sr Ca Sn Sn Ca Sr Sr Ca Sn Sn Ca Sr Sr Ca Sn Sn Ca Sr Sr Ca Sn Sn Ca Sr Zn P Ca P Zn Zn P Ca P Zn Zn P Ca P Zn Zn P Ca P Zn Zn P Ca P Zn Zn P Ca P Zn Zn P Ca P Zn Zn P Ca P Zn Zn P Ca P Zn Zn P Ca P Zn Zn P Ca P Zn Zn P Ca P Zn Zn P Ca P Zn Zn P Ca P Zn Zn P Ca P Zn Zn P Ca P Zn Zn P Ca P Zn Zn P Ca P Zn Zn P Ca P Zn Zn P Ca P Zn Zn P Ca P Zn Zn P Ca P Zn Zn P Ca P Zn Zn P Ca P Zn Zn P Ca P Zn Zn P Ca P Zn Zn P Ca P Zn Zn P Ca P Zn", "substrate_atoms": 72, "positions_from_the_learned_potential_A": [[-9.0, -1.72, 6.66], [-9.0, -5.65, 7.29], [-6.43, -3.66, 7.91], [-9.0, -8.51, 8.5], [-6.42, -0.55, 9.15], [-6.43, -6.52, 10.12], [-8.99, -3.03, 10.55], [-9.0, -8.91, 11.66], [-6.43, -1.05, 12.36], [-9.0, -5.86, 12.59], [-6.43, -4.12, 13.32], [-6.43, -7.86, 14.4], [-9.0, -1.75, 14.76], [-9.0, -5.48, 15.83], [-6.43, -3.75, 16.57], [-9.0, -8.55, 16.8], [-6.43, -0.68, 17.53], [-6.43, -6.56, 18.6], [-9.0, -3.05, 18.97], [-9.0, -8.93, 20.04], [-6.43, -1.05, 20.77], [-9.0, -5.86, 21.01], [-6.43, -4.12, 21.74], [-6.43, -7.86, 22.81], [-9.0, -1.75, 23.18], [-9.0, -5.48, 24.25], [-6.43, -3.75, 24.98], [-9.0, -8.55, 25.22], [-6.41, -0.68, 25.93], [-6.38, -6.54, 27.13], [-8.93, -3.09, 27.32], [-9.04, -8.86, 28.31], [-6.3, -1.17, 29.06], [-8.86, -5.71, 29.31], [-6.4, -4.07, 30.95], [-6.96, -8.0, 31.27], [-3.86, -1.72, 6.66], [-3.86, -5.65, 7.29], [-11.57, -3.66, 7.91], [-14.14, -8.51, 8.5], [-1.28, -0.55, 9.15], [-11.57, -6.52, 10.12], [-3.85, -3.03, 10.55], [-14.14, -8.91, 11.66], [-1.29, -1.05, 12.36], [-3.86, -5.86, 12.59], [-11.57, -4.12, 13.32], [-11.57, -7.86, 14.4], [-3.86, -1.75, 14.76], [-3.86, -5.48, 15.83], [-11.57, -3.75, 16.57], [-14.14, -8.55, 16.8], [-1.29, -0.68, 17.53], [-11.57, -6.56, 18.6], [-3.86, -3.05, 18.97], [-14.14, -8.93, 20.04], [-1.29, -1.05, 20.77], [-3.86, -5.86, 21.01], [-11.57, -4.12, 21.74], [-11.57, -7.86, 22.81], [-3.86, -1.75, 23.18], [-3.86, -5.48, 24.25], [-11.57, -3.75, 24.98], [-14.14, -8.55, 25.22], [-1.31, -0.68, 25.9], [-11.58, -6.51, 27.04], [-3.79, -3.22, 27.54], [-14.15, -9.12, 28.8], [-1.52, -1.07, 29.01], [-3.86, -6.05, 29.4], [-10.39, -3.18, 30.83], [-11.23, -7.17, 30.99], [-5.42, -6.08, 57.34], [-6.11, -3.82, 57.0], [-7.61, -5.63, 55.09], [-5.38, -6.1, 53.32], [-6.08, -3.84, 52.63], [-5.4, -6.09, 50.82], [-6.11, -3.82, 50.12], [-7.58, -5.65, 48.34], [-5.37, -6.1, 46.56], [-6.08, -3.84, 45.85], [-5.4, -6.09, 44.05], [-6.11, -3.82, 43.35], [-7.58, -5.65, 41.56], [-5.37, -6.1, 39.78], [-6.08, -3.84, 39.08], [-5.4, -6.09, 37.27], [-6.09, -3.83, 36.58], [-7.53, -5.67, 34.79], [-5.31, -6.08, 33.01], [-3.57, -4.8, 31.74], [-4.68, -1.97, 57.34], [-10.52, -9.31, 57.0], [-6.87, -1.51, 55.09], [-4.65, -1.98, 53.32], [-10.48, -9.33, 52.63], [-4.67, -1.97, 50.82], [-10.51, -9.31, 50.12], [-6.84, -1.53, 48.34], [-4.64, -1.99, 46.56], [-10.48, -9.33, 45.85], [-4.67, -1.97, 44.05], [-10.51, -9.31, 43.35], [-6.84, -1.53, 41.56], [-4.64, -1.99, 39.78], [-10.48, -9.33, 39.08], [-4.67, -1.97, 37.27], [-10.52, -9.32, 36.57], [-6.76, -1.62, 34.81], [-4.64, -2.29, 32.68], [-6.18, -0.76, 31.64], [-12.03, -4.71, 57.34], [-2.44, -2.45, 57.0], [-3.93, -4.26, 55.09], [-11.99, -4.73, 53.32], [-2.4, -2.46, 52.63], [-12.01, -4.72, 50.82], [-2.44, -2.44, 50.12], [-3.91, -4.28, 48.34], [-11.98, -4.73, 46.56], [-2.4, -2.46, 45.85], [-12.01, -4.72, 44.05], [-2.44, -2.44, 43.35], [-3.91, -4.28, 41.56], [-11.98, -4.73, 39.78], [-2.4, -2.46, 39.08], [-12.01, -4.72, 37.27], [-2.44, -2.45, 36.56], [-3.88, -4.36, 34.81], [-11.82, -4.65, 32.91], [-2.33, -2.4, 32.72], [-1.01, -0.6, 57.34], [-6.85, -7.94, 57.0], [-3.2, -0.14, 55.09], [-0.97, -0.61, 53.32], [-6.81, -7.95, 52.63], [-1.0, -0.6, 50.82], [-6.84, -7.93, 50.12], [-3.17, -0.16, 48.34], [-0.97, -0.61, 46.56], [-6.81, -7.95, 45.85], [-1.0, -0.6, 44.05], [-6.84, -7.93, 43.35], [-3.17, -0.16, 41.56], [-0.97, -0.61, 39.78], [-6.81, -7.95, 39.08], [-1.0, -0.6, 37.27], [-6.84, -7.95, 36.6], [-3.19, -0.07, 34.72], [-0.92, -0.65, 33.09], [-3.82, -1.59, 30.45], [-8.36, -3.34, 57.34], [-9.05, -1.08, 57.0], [-10.54, -2.89, 55.09], [-8.32, -3.36, 53.32], [-9.01, -1.09, 52.63], [-8.34, -3.35, 50.82], [-9.05, -1.07, 50.12], [-10.52, -2.9, 48.34], [-8.31, -3.36, 46.56], [-9.01, -1.09, 45.85], [-8.34, -3.35, 44.05], [-9.05, -1.07, 43.35], [-10.52, -2.9, 41.56], [-8.31, -3.36, 39.78], [-9.01, -1.09, 39.08], [-8.34, -3.35, 37.27], [-9.02, -1.08, 36.59], [-10.46, -2.93, 34.86], [-8.24, -3.32, 32.99], [-9.01, -1.14, 32.72], [-12.76, -8.83, 57.34], [-13.46, -6.57, 57.0], [-4.67, -8.38, 55.09], [-12.73, -8.84, 53.32], [-13.42, -6.58, 52.63], [-12.75, -8.84, 50.82], [-13.45, -6.56, 50.12], [-4.64, -8.39, 48.34], [-12.72, -8.85, 46.56], [-13.42, -6.58, 45.85], [-12.75, -8.84, 44.05], [-13.45, -6.56, 43.35], [-4.64, -8.39, 41.56], [-12.72, -8.85, 39.78], [-13.42, -6.58, 39.08], [-12.75, -8.84, 37.27], [-13.45, -6.58, 36.59], [-4.67, -8.38, 34.8], [-12.69, -8.95, 32.97], [-14.17, -7.44, 31.79], [-9.09, -7.46, 57.34], [-9.79, -5.19, 57.0], [-11.28, -7.0, 55.09], [-9.05, -7.47, 53.32], [-9.75, -5.21, 52.63], [-9.08, -7.46, 50.82], [-9.78, -5.19, 50.12], [-11.25, -7.02, 48.34], [-9.04, -7.48, 46.56], [-9.75, -5.21, 45.85], [-9.08, -7.46, 44.05], [-9.78, -5.19, 43.35], [-11.25, -7.02, 41.56], [-9.04, -7.48, 39.78], [-9.75, -5.21, 39.08], [-9.08, -7.46, 37.27], [-9.77, -5.2, 36.6], [-11.26, -6.99, 34.82], [-9.11, -7.46, 33.16], [-9.1, -5.38, 32.16]], "relaxed_positions_A": [[-9.0, -1.72, 6.66], [-9.0, -5.65, 7.29], [-6.43, -3.66, 7.91], [-9.0, -8.51, 8.5], [-6.42, -0.55, 9.15], [-6.43, -6.52, 10.12], [-8.99, -3.03, 10.55], [-9.0, -8.91, 11.66], [-6.43, -1.05, 12.36], [-9.0, -5.86, 12.59], [-6.43, -4.12, 13.32], [-6.43, -7.86, 14.4], [-9.0, -1.75, 14.76], [-9.0, -5.48, 15.83], [-6.43, -3.75, 16.57], [-9.0, -8.55, 16.8], [-6.43, -0.68, 17.53], [-6.43, -6.56, 18.6], [-9.0, -3.05, 18.97], [-9.0, -8.93, 20.04], [-6.43, -1.05, 20.77], [-9.0, -5.86, 21.01], [-6.43, -4.12, 21.74], [-6.43, -7.86, 22.81], [-9.0, -1.75, 23.18], [-9.0, -5.48, 24.25], [-6.43, -3.75, 24.98], [-9.0, -8.55, 25.22], [-6.41, -0.68, 25.91], [-6.38, -6.53, 27.11], [-8.96, -3.08, 27.31], [-9.03, -8.86, 28.29], [-6.28, -1.17, 29.08], [-8.87, -5.7, 29.32], [-6.39, -4.09, 30.96], [-6.97, -8.01, 31.28], [-3.86, -1.72, 6.66], [-3.86, -5.65, 7.29], [-11.57, -3.66, 7.91], [-14.14, -8.51, 8.5], [-1.28, -0.55, 9.15], [-11.57, -6.52, 10.12], [-3.85, -3.03, 10.55], [-14.14, -8.91, 11.66], [-1.29, -1.05, 12.36], [-3.86, -5.86, 12.59], [-11.57, -4.12, 13.32], [-11.57, -7.86, 14.4], [-3.86, -1.75, 14.76], [-3.86, -5.48, 15.83], [-11.57, -3.75, 16.57], [-14.14, -8.55, 16.8], [-1.29, -0.68, 17.53], [-11.57, -6.56, 18.6], [-3.86, -3.05, 18.97], [-14.14, -8.93, 20.04], [-1.29, -1.05, 20.77], [-3.86, -5.86, 21.01], [-11.57, -4.12, 21.74], [-11.57, -7.86, 22.81], [-3.86, -1.75, 23.18], [-3.86, -5.48, 24.25], [-11.57, -3.75, 24.98], [-14.14, -8.55, 25.22], [-1.32, -0.68, 25.87], [-11.56, -6.5, 27.03], [-3.79, -3.21, 27.5], [-14.14, -9.09, 28.77], [-1.51, -1.08, 28.99], [-3.87, -6.06, 29.42], [-10.37, -3.14, 30.87], [-11.24, -7.17, 31.01], [-5.41, -6.09, 57.37], [-6.11, -3.83, 57.03], [-7.6, -5.64, 55.12], [-5.37, -6.11, 53.35], [-6.07, -3.84, 52.66], [-5.4, -6.1, 50.85], [-6.1, -3.82, 50.15], [-7.57, -5.65, 48.37], [-5.36, -6.11, 46.59], [-6.07, -3.84, 45.88], [-5.4, -6.1, 44.08], [-6.1, -3.82, 43.38], [-7.57, -5.65, 41.59], [-5.36, -6.11, 39.81], [-6.07, -3.84, 39.11], [-5.4, -6.1, 37.3], [-6.09, -3.83, 36.6], [-7.54, -5.68, 34.82], [-5.32, -6.09, 33.01], [-3.57, -4.83, 31.77], [-4.68, -1.97, 57.37], [-10.51, -9.32, 57.03], [-6.86, -1.52, 55.12], [-4.64, -1.99, 53.35], [-10.47, -9.33, 52.66], [-4.66, -1.98, 50.85], [-10.51, -9.31, 50.15], [-6.84, -1.54, 48.37], [-4.63, -1.99, 46.59], [-10.47, -9.33, 45.88], [-4.66, -1.98, 44.08], [-10.51, -9.31, 43.38], [-6.84, -1.54, 41.59], [-4.63, -1.99, 39.81], [-10.47, -9.33, 39.11], [-4.66, -1.98, 37.3], [-10.51, -9.32, 36.59], [-6.75, -1.61, 34.85], [-4.63, -2.28, 32.67], [-6.23, -0.79, 31.67], [-12.02, -4.72, 57.37], [-2.43, -2.45, 57.03], [-3.93, -4.26, 55.12], [-11.98, -4.73, 53.35], [-2.4, -2.47, 52.66], [-12.01, -4.72, 50.85], [-2.43, -2.45, 50.15], [-3.9, -4.28, 48.37], [-11.97, -4.74, 46.59], [-2.4, -2.47, 45.88], [-12.01, -4.72, 44.08], [-2.43, -2.45, 43.38], [-3.9, -4.28, 41.59], [-11.97, -4.74, 39.81], [-2.4, -2.47, 39.11], [-12.01, -4.72, 37.3], [-2.44, -2.45, 36.58], [-3.87, -4.37, 34.84], [-11.81, -4.63, 32.9], [-2.33, -2.4, 32.75], [-1.0, -0.6, 57.37], [-6.84, -7.94, 57.03], [-3.19, -0.15, 55.12], [-0.97, -0.62, 53.35], [-6.8, -7.96, 52.66], [-0.99, -0.61, 50.85], [-6.83, -7.94, 50.15], [-3.16, -0.16, 48.37], [-0.96, -0.62, 46.59], [-6.8, -7.96, 45.88], [-0.99, -0.61, 44.08], [-6.83, -7.94, 43.38], [-3.16, -0.16, 41.59], [-0.96, -0.62, 39.81], [-6.8, -7.96, 39.11], [-0.99, -0.61, 37.3], [-6.83, -7.95, 36.62], [-3.18, -0.06, 34.76], [-0.92, -0.65, 33.11], [-3.81, -1.58, 30.46], [-8.35, -3.35, 57.37], [-9.04, -1.08, 57.03], [-10.54, -2.89, 55.12], [-8.31, -3.36, 53.35], [-9.01, -1.1, 52.66], [-8.33, -3.35, 50.85], [-9.04, -1.08, 50.15], [-10.51, -2.91, 48.37], [-8.3, -3.36, 46.59], [-9.01, -1.1, 45.88], [-8.33, -3.35, 44.08], [-9.04, -1.08, 43.38], [-10.51, -2.91, 41.59], [-8.3, -3.36, 39.81], [-9.01, -1.1, 39.11], [-8.33, -3.35, 37.3], [-9.02, -1.08, 36.6], [-10.45, -2.95, 34.89], [-8.22, -3.31, 32.98], [-9.02, -1.13, 32.77], [-12.75, -8.84, 57.37], [-13.45, -6.57, 57.03], [-4.66, -8.38, 55.12], [-12.72, -8.85, 53.35], [-13.41, -6.59, 52.66], [-12.74, -8.84, 50.85], [-13.44, -6.57, 50.15], [-4.63, -8.4, 48.37], [-12.71, -8.85, 46.59], [-13.41, -6.59, 45.88], [-12.74, -8.84, 44.08], [-13.44, -6.57, 43.38], [-4.63, -8.4, 41.59], [-12.71, -8.85, 39.81], [-13.41, -6.59, 39.11], [-12.74, -8.84, 37.3], [-13.45, -6.58, 36.61], [-4.66, -8.37, 34.84], [-12.69, -8.94, 32.98], [-14.19, -7.48, 31.81], [-9.08, -7.46, 57.37], [-9.78, -5.2, 57.03], [-11.27, -7.01, 55.12], [-9.05, -7.48, 53.35], [-9.74, -5.21, 52.66], [-9.07, -7.47, 50.85], [-9.77, -5.2, 50.15], [-11.24, -7.03, 48.37], [-9.04, -7.48, 46.59], [-9.74, -5.21, 45.88], [-9.07, -7.47, 44.08], [-9.77, -5.2, 43.38], [-11.24, -7.03, 41.59], [-9.04, -7.48, 39.81], [-9.74, -5.21, 39.11], [-9.07, -7.47, 37.3], [-9.76, -5.2, 36.62], [-11.25, -6.99, 34.84], [-9.11, -7.46, 33.16], [-9.06, -5.39, 32.16]], "largest_force_eV_per_A": 0.036}, "notes_on_the_results": {"warnings": ["The joined cell has rearranged, moving an atom of Ca in SrCaSn by 1.7 Å and an atom of Zn in CaZn₂P₂ by 4.3 Å, and another search could end elsewhere.", "The crystals have begun to react or mix, and the values include that. These atoms have lost at least half of their shortest bonds to their own crystal, and are bonded to the other: 1 Zn of CaZn₂P₂ (from P to Sn) and 1 P of CaZn₂P₂ (from Zn to Sr)."]}, "run_times": ["structure search with the learned potential PET-MAD and D3 (212 atoms): 766 s on 16 vCPUs (AMD EPYC).", "r²SCAN+rVV10 potentials and edges of a bulk crystal in our DFT code, 2 runs (5 to 12 atoms): 6 to 11 s each on 16 vCPUs (AMD EPYC).", "HSE06 band edges of a bulk crystal in our DFT code, 2 runs (5 to 12 atoms): 8 to 14 s each on 16 vCPUs (AMD EPYC).", "r²SCAN+rVV10 relaxation of a slab in our DFT code, 3 runs (72 to 212 atoms): 76 to 842 s each on 16 vCPUs (AMD EPYC, Intel Xeon).", "r²SCAN+rVV10 single point of a slab in our DFT code (212 atoms): 286 s on 60 vCPUs (Intel Xeon).", "r²SCAN+rVV10 single point of a slab in our DFT code, 2 runs (72 to 140 atoms): 128 s each on 16 vCPUs (AMD EPYC, Intel Xeon)."]}